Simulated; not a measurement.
{"material": "Pm-3m YAg(110) on Ia-3 Gd₂O₃(110)", "family": "metals on semiconductors and insulators", "design": {"substrate": "Gd2O3", "film": "YAg", "fit": 1}, "method": "One abrupt interface between two stoichiometric slabs in vacuum, at 0 K, with the film strained to the substrate. Indices are on the axes of each space group's standard setting. Each crystal was relaxed beforehand in r²SCAN+rVV10 in VASP. The learned potential PET-MAD ranked its faces and endings, and with D3 chose the arrangement, and but for magnetic metals and some other magnets set the film's thinning and inner displacements and each slab's far face, which DFT holds as they are. r²SCAN+rVV10 in our DFT code (PAW, 480 eV, dipole correction) relaxed up to 6 Å on each side of the interface, and the same atoms of each slab alone, for up to three pairs of endings. The values are those of the pair with the highest work of separation less the cost of its two cuts, which is the potential's less what the bare slabs gain in DFT. Band edges are those of the unstrained bulk crystals in HSE06, plus any spin–orbit shift from r²SCAN in VASP, lined up by the atoms' potentials in each slab's middle, and followed to the interface along any field there.", "check_against_measurements": {"summary": "The barriers were compared with published measurements on 249 pairs, whatever face was measured and with a pair's two barriers related by its measured gap, and were 0.45 eV off for electrons and 0.53 for holes (root mean square), with the largest misses on wide gaps. Their differences between two substrates under one metal beat predicting none, though for electrons only narrowly without the gaps of over 5 eV, but those between two metals on one substrate didn't: they were 0.44 eV off against 0.38, though 70% of those measured at 0.2 eV or more had the right sign. The works were compared with those of 62 pairs, mostly from liquid drops on ceramics or glass and then raised by 28% (the median by which the solid metals' calculated surface energies exceed their liquids' measured surface tensions), and were 0.76 J/m² too high on average, most of all on nitrides, SiC and diamond, and their differences were worse than predicting none (1.04 against 0.54 J/m²). The dipole is unchecked. Where two metals' barriers were calculated to differ by 0.65 eV or more, the measured difference was typically a third of that, so a ranking of metals is the calculation's, and may not hold in real contacts. The 25 electron barriers that were calculated at 0.6 eV or less, with 1.5 eV or more for holes, were 0.5 eV too low on average. About a fifth of the library was added after this comparison: most of its magnets, ordered alloys and semimetals, every crystal of over 24 atoms, and those with Pr, Nd or a noble gas. Eleven electron barriers with those metals, seven of them Cr's, were then 0.77 eV off, or 0.43 without Cr on BN, which was 2.2 eV too low. Three more were stopped unfinished.", "properties": {"electron barrier": {"bar": "missed, with an error in a change of substrate of 0.63 eV, against a bar of 0.40 and 1.31 for predicting no change", "least_change_taken_as_resolved": "0.65 eV"}, "hole barrier": {"bar": "missed, with an error in a change of substrate of 0.80 eV, against a bar of 0.40 and 1.71 for predicting no change", "least_change_taken_as_resolved": "0.8 eV"}}, "failed": {"a barrier's change between two metals on one substrate": "an error of 0.44 eV, against a bar of 0.40 and 0.38 for predicting no change", "work of separation": "an error in a change of 1.04 J/m², against a bar of 0.45 and 0.54 for predicting no change"}}, "known_limit": "Against measurements of liquid metals on crystals with a gap, this method's works of separation did worse than predicting no change. They are those of ideal, clean faces, and can be many times the measured ones, above all on diamond, SiC and nitrides. Where our DFT code holds a lanthanide's 4f shell in the core, it uses pslibrary's PAW files with an added f projector. That projector was set by agreement with VASP, so a repeat in VASP isn't wholly independent.", "warnings": ["The 4f electrons of Gd are held in the core, as for a trivalent atom, by pslibrary's PAW files with an added f projector that was set by agreement with VASP.", "Only those faces of Gd₂O₃ that have small cells were tried, so it may have one of lower energy.", "Nothing tests how far the two crystals would react in time, or whether this interface could be grown. Other faces, endings or oxygen contents can give very different values."], "substrate": {"formula": "Gd2O3", "space_group": "Ia-3", "lattice_lengths_A": [10.717, 10.717, 10.717], "face": "(110)", "cells_in_the_ending": 1, "outer_planes_before_relaxing": "Gd₃O₃, GdO₃ at 0.4 Å, GdO₃ at 1.9 Å, Gd₃O₂ at 2.2 Å", "on_the_relaxed_bare_face": "each element's outermost atom lies at a depth of 0.0 Å for O and 0.0 Å for Gd", "hse06_gap_eV": 5.39, "r2scan_rvv10_gap_without_spin_orbit_coupling_eV": 4.34, "spin_orbit_coupling_included": true, "bare_ionisation_energy_eV": 5.69, "bare_electron_affinity_eV": 0.29}, "film": {"formula": "YAg", "space_group": "Pm-3m", "lattice_lengths_A": [3.61, 3.61, 3.61], "face": "(110)", "cells_in_the_ending": 1, "outer_planes_before_relaxing": "YAg, YAg at 2.6 Å", "on_the_relaxed_bare_face": "each element's outermost atom lies at a depth of 0.0 Å for Y and 0.2 Å for Ag", "note": "The lattice lengths are the unstrained crystal's, and the bare levels the strained film's.", "bare_work_function_eV": 3.34}, "fit": "4 cells of YAg(110) on 1 of Gd₂O₃(110), with [1-1-2] along [1-1-1], in 81.2 Å² and 140 atoms; the film is strained by +5.0% and +5.0% in the plane and −4.2% along its normal", "values": {"electron_barrier_eV": 0.84, "hole_barrier_eV": 4.55, "work_of_separation_J_per_m2": 2.09, "shortest_distance_across_A": 2.15, "interface_dipole_eV": 2.2}, "standard_errors": {"work_of_separation_J_per_m2": 0.02, "electron_barrier_eV": 0.08, "hole_barrier_eV": 0.08, "interface_dipole_eV": 0.03}, "definitions": {"electron_barrier_eV": "The substrate's conduction edge less the Fermi level.", "hole_barrier_eV": "The Fermi level less the substrate's valence edge.", "work_of_separation_J_per_m2": "The energy to part the interface into two relaxed slabs, with the film still strained.", "shortest_distance_across_A": "The shortest distance between an atom of the substrate and one of the film.", "interface_dipole_eV": "How far joining raises the film's levels against the substrate's, from where a common vacuum level puts them.", "standard_errors": "Rough allowances for tied endings, a field in a slab, charge in r²SCAN's bands or a semimetal's gap on the k-mesh. They aren't statistical, and leave out the method's own error."}, "search": ["the learned potential PET-MAD, with D3's dispersion, relaxed 32 placings of 2 pairs of endings, and has a work of separation of 2.13 J/m² for this one", "Gd₂O₃ ends, before relaxing and in one cell of its face, in Gd₃O₃, GdO₃ at 0.4 Å, GdO₃ at 1.9 Å, Gd₃O₂ at 2.2 Å", "YAg ends, before relaxing and in one cell of its face, in YAg, YAg at 2.6 Å", "the potential has no spin, and was given Y in place of Gd"], "other_endings": ["in the same DFT with Gd₂O₃ ending in GdO₃, Gd₃O₂ at 0.4 Å, O at 0.6 Å, Gd₃O₃ at 2.1 Å, which ranks 0.05 J/m² behind: electron barrier 0.69 eV, hole barrier 4.70 eV, dipole +2.14 eV and work of separation 2.04 J/m², with a bare ionisation energy of 5.90 eV for Gd₂O₃ and Y–O nearest across (its joined cell's furthest atom, of Ag, moved 0.97 Å; less sure, for a field in a slab)", "another pair of endings ties with the first, in this ranking or in the potential's alone, so its values could have come first"], "bonding": "shortest distance across 2.15 Å (Y–O, the film's atom first); contacts within 1.17 times their covalent radii and 0.7 Å of both atoms' shortest: Y–O 7.4 per nm² at 2.15–2.29 Å, Ag–Gd 4.9 per nm² at 2.82–2.96 Å", "structure": {"cell_A": [[9.281, 0.0, 0.0], [-3.094, 8.75, 0.0], [0.0, 0.0, 43.2]], "symbols": "O Gd O O Gd Gd O O Gd O Gd O O O Gd Gd O O O Gd O Gd O O Gd Gd O O Gd O Gd O O O Gd Gd O O O Gd O Gd O O Gd Gd O O Gd O Gd O O O Gd Gd O O O Gd O Gd O O Gd Gd O O Gd O Gd O O O Gd Gd O O O Gd O Gd O O Gd Gd O O Gd O Gd O O O Gd Gd O O O Gd Y Ag Y Ag Y Ag Y Ag Y Ag Y Ag Y Ag Y Ag Y Ag Y Ag Y Ag Y Ag Y Ag Y Ag Y Ag Y Ag Y Ag Y Ag Y Ag Y Ag", "substrate_atoms": 100, "positions_from_the_learned_potential_A": [[0.88, 4.3, 7.02], [4.34, 0.21, 7.22], [3.85, 2.33, 7.08], [6.72, 5.98, 7.25], [1.56, 2.26, 7.39], [4.66, 6.6, 7.41], [2.48, 7.08, 7.3], [-0.64, 2.02, 7.59], [-1.24, 4.23, 7.55], [2.29, 0.02, 7.62], [1.75, 5.41, 8.71], [5.31, 7.93, 8.92], [5.32, 0.85, 9.0], [4.09, 5.29, 8.99], [4.47, 3.04, 9.09], [-1.75, 7.35, 9.0], [6.68, 3.42, 9.22], [2.13, 3.16, 9.29], [-0.47, 5.47, 9.24], [7.56, 1.28, 9.32], [-0.74, 8.64, 10.64], [4.43, 6.73, 10.76], [2.1, 6.54, 10.72], [-0.47, 2.34, 10.89], [-1.54, 4.38, 10.97], [4.63, 0.0, 10.99], [6.66, 6.42, 11.03], [4.1, 2.22, 11.21], [1.75, 2.04, 11.2], [6.93, 0.08, 11.29], [-1.35, 7.52, 12.57], [6.68, 3.27, 12.65], [4.1, 5.64, 12.66], [-0.49, 5.32, 12.74], [1.74, 5.74, 12.81], [7.93, 1.37, 12.81], [2.08, 3.5, 12.88], [0.86, 7.94, 12.97], [0.86, 0.82, 12.98], [4.45, 3.42, 13.05], [3.95, 8.74, 14.39], [7.54, 4.51, 14.47], [-2.35, 6.8, 14.48], [3.83, 1.87, 14.61], [4.64, 6.56, 14.71], [1.55, 2.19, 14.71], [-0.74, 2.5, 14.8], [2.35, 6.32, 14.93], [1.74, 8.61, 14.94], [5.33, 4.38, 15.03], [7.93, 0.96, 16.36], [2.24, 3.55, 16.43], [-0.86, 5.19, 16.45], [1.01, 0.88, 16.53], [-1.74, 7.38, 16.6], [4.45, 3.01, 16.6], [0.49, 7.81, 16.67], [5.18, 7.49, 16.75], [5.7, 1.11, 16.77], [1.35, 5.61, 16.84], [5.45, 4.3, 18.18], [1.35, 2.32, 18.26], [8.27, 2.14, 18.27], [2.6, 6.7, 18.4], [4.64, 0.0, 18.5], [-1.55, 4.38, 18.5], [3.58, 2.05, 18.59], [-2.08, 6.61, 18.72], [4.83, 6.43, 18.73], [0.74, 4.45, 18.81], [4.84, 3.14, 20.08], [0.49, 7.66, 20.23], [1.01, 1.25, 20.21], [5.7, 0.94, 20.33], [7.92, 1.36, 20.29], [1.75, 5.75, 20.32], [5.17, 7.88, 20.45], [7.04, 3.54, 20.5], [3.95, 5.18, 20.55], [-1.75, 7.81, 20.53], [0.9, 4.36, 21.94], [4.43, 0.12, 22.0], [3.83, 2.39, 22.0], [6.91, 6.26, 22.11], [1.57, 2.18, 22.2], [4.61, 6.55, 22.21], [2.35, 6.89, 22.34], [8.59, 1.95, 22.4], [-1.33, 4.24, 22.39], [2.22, 0.02, 22.55], [1.71, 5.31, 23.82], [5.28, 7.81, 24.02], [5.27, 0.84, 24.1], [4.04, 5.27, 24.0], [4.5, 3.1, 24.0], [-1.74, 7.4, 23.94], [6.76, 3.39, 24.07], [2.13, 3.07, 24.25], [-0.57, 5.48, 24.2], [7.49, 1.16, 24.09], [4.68, 0.09, 36.18], [4.67, 3.37, 36.07], [6.22, 2.27, 33.78], [3.12, 1.18, 33.86], [4.67, 0.09, 31.35], [4.67, 3.37, 31.35], [6.29, 2.29, 29.01], [3.19, 1.23, 28.82], [4.75, 0.19, 26.19], [4.7, 3.38, 26.9], [4.68, 6.66, 36.18], [7.77, 1.19, 36.07], [0.04, 0.09, 33.78], [3.12, 7.74, 33.86], [4.67, 6.65, 31.35], [7.77, 1.19, 31.35], [-3.05, 8.75, 28.98], [3.2, 7.8, 28.7], [4.59, 6.54, 25.81], [7.98, 1.37, 26.85], [1.58, 2.28, 36.18], [1.58, 5.56, 36.07], [3.13, 4.46, 33.78], [0.03, 3.37, 33.86], [1.58, 2.28, 31.35], [1.58, 5.56, 31.35], [3.12, 4.58, 28.98], [0.02, 3.49, 28.73], [1.68, 2.43, 26.27], [1.65, 5.79, 26.75], [-1.51, 4.47, 36.18], [-1.51, 7.75, 36.07], [0.04, 6.65, 33.78], [6.21, 5.55, 33.86], [-1.51, 4.47, 31.35], [-1.51, 7.75, 31.35], [-0.01, 6.66, 28.95], [6.22, 5.53, 28.54], [-1.55, 4.38, 25.91], [-1.31, 8.07, 26.73]], "relaxed_positions_A": [[0.88, 4.3, 7.02], [4.34, 0.21, 7.22], [3.85, 2.33, 7.08], [6.72, 5.98, 7.25], [1.56, 2.26, 7.39], [4.66, 6.6, 7.41], [2.48, 7.08, 7.3], [-0.64, 2.02, 7.59], [-1.24, 4.23, 7.55], [2.29, 0.02, 7.62], [1.75, 5.41, 8.71], [5.31, 7.93, 8.92], [5.32, 0.85, 9.0], [4.09, 5.29, 8.99], [4.47, 3.04, 9.09], [-1.75, 7.35, 9.0], [6.68, 3.42, 9.22], [2.13, 3.16, 9.29], [-0.47, 5.47, 9.24], [7.56, 1.28, 9.32], [-0.74, 8.64, 10.64], [4.43, 6.73, 10.76], [2.1, 6.54, 10.72], [-0.47, 2.34, 10.89], [-1.54, 4.38, 10.97], [4.63, 0.0, 10.99], [6.66, 6.42, 11.03], [4.1, 2.22, 11.21], [1.75, 2.04, 11.2], [6.93, 0.08, 11.29], [-1.35, 7.52, 12.57], [6.68, 3.27, 12.65], [4.1, 5.64, 12.66], [-0.49, 5.32, 12.74], [1.74, 5.74, 12.81], [7.93, 1.37, 12.81], [2.08, 3.5, 12.88], [0.86, 7.94, 12.97], [0.86, 0.82, 12.98], [4.45, 3.42, 13.05], [3.95, 8.74, 14.39], [7.54, 4.51, 14.47], [-2.35, 6.8, 14.48], [3.83, 1.87, 14.61], [4.64, 6.56, 14.71], [1.55, 2.19, 14.71], [-0.74, 2.5, 14.8], [2.35, 6.32, 14.93], [1.74, 8.61, 14.94], [5.33, 4.38, 15.03], [7.93, 0.96, 16.36], [2.24, 3.55, 16.43], [-0.86, 5.19, 16.45], [1.01, 0.88, 16.53], [-1.74, 7.38, 16.6], [4.45, 3.01, 16.6], [0.49, 7.81, 16.67], [5.18, 7.49, 16.75], [5.7, 1.11, 16.77], [1.35, 5.61, 16.84], [5.45, 4.3, 18.18], [1.35, 2.32, 18.26], [8.27, 2.14, 18.27], [2.6, 6.7, 18.4], [4.64, 0.0, 18.5], [-1.55, 4.38, 18.5], [3.58, 2.05, 18.59], [-2.08, 6.61, 18.72], [4.83, 6.43, 18.73], [0.74, 4.45, 18.81], [4.84, 3.14, 20.15], [0.5, 7.66, 20.25], [1.02, 1.28, 20.24], [5.69, 0.94, 20.34], [7.93, 1.36, 20.37], [1.75, 5.75, 20.4], [5.18, 7.88, 20.45], [7.04, 3.56, 20.52], [3.95, 5.2, 20.56], [-1.74, 7.81, 20.6], [0.89, 4.38, 22.01], [4.46, 0.14, 22.1], [3.85, 2.42, 22.08], [6.92, 6.28, 22.18], [1.57, 2.19, 22.32], [4.62, 6.57, 22.3], [2.34, 6.88, 22.38], [8.57, 1.94, 22.47], [-1.34, 4.25, 22.49], [2.24, 0.0, 22.59], [1.7, 5.35, 23.97], [5.31, 7.79, 24.15], [5.24, 0.84, 24.24], [4.04, 5.32, 24.12], [4.52, 3.13, 24.14], [-1.71, 7.42, 24.11], [6.77, 3.4, 24.18], [2.13, 3.12, 24.36], [-0.6, 5.46, 24.31], [7.5, 1.14, 24.21], [4.63, 0.02, 36.26], [4.62, 3.31, 36.15], [6.17, 2.21, 33.86], [3.07, 1.11, 33.94], [4.62, 0.02, 31.43], [4.62, 3.3, 31.43], [6.3, 2.19, 29.06], [3.13, 1.17, 28.95], [4.74, 0.2, 26.3], [4.66, 3.32, 27.03], [4.63, 6.59, 36.26], [7.72, 1.12, 36.15], [-0.02, 0.02, 33.86], [3.07, 7.67, 33.94], [4.62, 6.59, 31.43], [7.72, 1.12, 31.43], [-3.16, 8.62, 29.06], [3.06, 7.7, 28.9], [4.63, 6.53, 25.93], [8.18, 1.48, 26.93], [1.53, 2.21, 36.26], [1.53, 5.49, 36.15], [3.08, 4.39, 33.86], [-0.02, 3.3, 33.94], [1.53, 2.21, 31.43], [1.53, 5.49, 31.43], [3.06, 4.53, 29.07], [-0.0, 3.37, 28.92], [1.69, 2.48, 26.37], [1.73, 5.92, 26.87], [-1.56, 4.4, 36.26], [-1.56, 7.68, 36.15], [-0.02, 6.58, 33.86], [6.16, 5.49, 33.94], [-1.56, 4.4, 31.43], [-1.56, 7.68, 31.43], [-0.11, 6.55, 29.02], [6.13, 5.41, 28.74], [-1.59, 4.4, 26.02], [-1.28, 8.2, 26.87]], "largest_force_eV_per_A": 0.06}, "run_times": ["structure search with the learned potential PET-MAD and D3 (140 atoms): 275 s on 16 vCPUs (AMD EPYC).", "r²SCAN+rVV10 potentials and edges of a bulk crystal in our DFT code (40 atoms): 15 s on 16 vCPUs (AMD EPYC).", "HSE06 band edges of a bulk crystal in our DFT code (40 atoms): 206 s on 60 vCPUs (AMD EPYC).", "r²SCAN+rVV10 relaxation of a slab in our DFT code, 6 runs (40 to 140 atoms): 141 to 3,606 s each on 16 vCPUs (Intel Xeon).", "r²SCAN+rVV10 single point of a slab in our DFT code, 5 runs (40 to 140 atoms): 163 to 2,630 s each on 16 vCPUs (AMD EPYC, Intel Xeon)."]}